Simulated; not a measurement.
{"formula": "FrLuO2", "space_group": "P6_3/mmc", "property": "orbital make-up of the electronic states", "method": {"name": "r²SCAN, with Löwdin's projections of the states", "program": "our DFT code", "known_error": "In our tests on 61 crystals, our DFT code and VASP agreed within 0.05 eV on a centre and 1 point on a share nine times in ten, but another choice of orbitals often changes a share by 10 to 60% of itself, and typically moves a centre by 0.1 eV, or by 0.3 for an early metal's d and 0.7 for a metal's p."}, "notes": ["Our DFT code projects the states on free atoms' orbitals, made orthogonal by Löwdin's method, and our own script averages over energy, so counts and shares are approximate.", "A shell's centre is the mean energy of the middle 80% of its filled states, over all its element's atoms, and its marks are the means around their 10% and 90% points. Its count includes its share of the bonds, so a formally empty shell has one too.", "What a shell has below the lowest energy that is counted, as in the 2s bands of N, O and F, is left out, so its count can be short.", "Energies are from the valence-band top, and states are counted down to −12 eV. A shell may have gaps between its marks, so its centre is a mean and needn't be a level. Weight in a distant band can pull a mark far out, and the centre too.", "The shares of the highest filled and the lowest empty state are means over any states that are degenerate with them. Those within 0.3 eV can differ, since a flatter band nearby can outweigh that state.", "The d shell of Lu is wide enough to take in part of the neighbours' states, so its weight in the filled states can be too high.", "r²SCAN puts Lu's filled 4f levels too high, so their centre is too shallow, and their share of the highest filled states can be too high.", "These states are calculated without spin–orbit coupling, which would split Lu 4f.", "The remaining notes are on the crystal's structure and ground state.", "Nearly all the compounds of Fr from which the hull is built are copies of like elements' compounds, so a missing competing phase is likelier than usual.", "The gap in r²SCAN is typically 20 to 30% too narrow, by our tests."], "caution": "Some of these results are doubtful; see the notes after them.", "values": {"filled_shells": {"Lu 5d": {"electrons_per_atom": 1.2, "centre_eV": -2.21, "lower_mark_eV": -4.3, "upper_mark_eV": -1.1}, "Lu 4f": {"electrons_per_atom": 14.0, "centre_eV": -2.19, "lower_mark_eV": -2.4, "upper_mark_eV": -1.7}, "O 2p": {"electrons_per_atom": 5.1, "centre_eV": -1.68, "lower_mark_eV": -2.9, "upper_mark_eV": -0.5}}, "shares_within_0.3_eV_of_the_valence_band_top_percent": {"O 2p": 82, "Lu 4f": 12, "Lu 5d": 1, "the rest": 6}, "shares_within_0.3_eV_of_the_conduction_band_bottom_percent": {"Lu 5d": 24, "O 2p": 1, "the rest": 75}, "shares_of_the_highest_filled_state_percent": {"O 2p": 83, "Lu 4f": 11, "the rest": 6}, "shares_of_the_lowest_empty_state_percent": {"Lu 5d": 25, "the rest": 74}}, "structure": {"cell": {"a": 3.509, "c": 13.84}, "sites": [["Fr", "2c", "1/3", "2/3", 0.25], ["Lu", "2a", 0, 0, 0], ["O", "4f", "1/3", "2/3", 0.5786]], "relaxed_in": "r²SCAN", "starting_structure": "a guess, made by putting other elements into another crystal's structure, with its cell estimated from like compounds, by learned potentials and a fit to DFT's volumes"}, "ground_state": {"method": "r²SCAN", "program": "our DFT code", "energy_above_hull_meV_per_atom": 63, "magnetic_order": "none"}, "notes_on_the_results": {"notes": ["The rest of the states lies in shells that aren't named, such as most elements' outer s, or in no orbital, as between the atoms. At the conduction-band bottom it is so large that the named shells are a poor description. Most metals' empty p shells aren't projected on, so their neighbours' counts and shares take in part of that weight.", "The remaining notes are on the crystal's structure and ground state.", "An estimate puts this formula's other structure higher. It rests on a stored DFT result in our DFT code's r²SCAN."]}, "run_times": {"this_property": ["Our DFT code, r²SCAN single point with density of states (8 atoms, 192 k-points, 1,296-point k-mesh for the density of states): 18 s on 16 vCPUs (Intel Xeon)."]}}